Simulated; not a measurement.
{"subject": "Diffusion of Zn along the Σ9 (221)[1-10] symmetric tilt boundary of Al (fcc)", "series": ["Solutes and the host's own atoms diffusing along the Σ9 (221)[1-10] symmetric tilt boundary of Al (fcc), in which the moving element changes", "Diffusion of Zn along grain boundaries of Al (fcc), in which the boundary changes", "Diffusion of Zn along the Σ9 (221)[1-10] symmetric tilt boundary of metals, in which the host changes"], "method": "Plane-wave PAW r²SCAN, at a cutoff of 360 eV, with no spin–orbit coupling, zero-point energy, tunnelling or entropy. The periodic cell has 160 sites and one defect, 10.2 Å from its images. Its size is fixed, as are the atoms at its second boundary, 13.7 Å away. The perfect crystal's cell has 108 sites, and meshes that are about as dense. A learned potential proposed the defect's forms and the hops between them, some of several atoms at once, within about 4.5 Å of the boundary. An optimiser of ours then relaxed on r²SCAN's forces the forms that might be lowest, and the forms and saddles of the lowest routes, aiming at 0.03 eV/Å, on 4 k-points and with a Gaussian smearing of 0.25 eV. Those runs had no spin. It passed by those of the host's hops that the potential, corrected by the case's DFT results, put about 0.3 eV or more under their route's top. Each relaxed hop was traced from end to end, in steps that move no atom by more than about 1 Å, so a short one may have no points but its ends and its top. No frequencies were calculated. Each energy is a single point on 22 k-points, with a search for lower electronic states, extrapolated from a smearing of 0.15 eV. There the program solves a few k-points and interpolates to the rest, and the search's trials take a coarser mesh. The other methods are such single points on r²SCAN's deciding structures, on 22 k-points, scaled to their own volume of Al: PBEsol (300 eV, lengths × 1.0048) and RPBE (300 eV, lengths × 1.0177). Lengths, charges and moments are r²SCAN's. A route is a chain of hops that carries Zn on without end, at least partly along the named direction, and its migration barrier is its highest point over that defect's lowest form. A guest and its vacancy or extra atom travel together, within about half the cell's width, so routes on which they part are left out. Each activation energy counts from the lowest state in its own cell, so where the boundary binds the mover it can have a higher one than the crystal and still carry more. An activation energy adds the cost of forming that defect from the lowest state of Zn in the same cell, with the host's atoms taken from or given to the perfect crystal.", "known_errors": "In random cases without a gap, a second search, twice as hard and on another potential, changed the easiest direction's value by 0.03 eV on average (2% of the mean value), and by over 0.1 eV in 4 of 32, and the other direction's by 0.02 eV on average (1% of the mean value), and by over 0.1 eV in 3 of 32. In tests, mostly of metals' grain boundaries, a new search in a cell of about twice the area changed the easiest direction's value by 0.15 eV on average (8% of the mean value), and by over 0.1 eV in 7 of 12, and the other direction's by 0.13 eV on average (6% of the mean value), and by over 0.1 eV in 3 of 11. One ordered boundary or interface at 0 K isn't a real one, which is more disordered and has many routes.", "lab_check": "This sort missed its lab check, of activation energies in metals. Differences between guests in one metal were off by 0.41 eV, or 148% of their measured size. Differences between metals' self-diffusion were off by 0.50 eV, or 54% of their measured size. Most guests' measurements are of the triple product, which includes segregation, and were compared with the route's top over the guest in the perfect crystal. The median of three of our higher-energy boundaries stood for a polycrystal. Each was taken in its easiest direction, though a real polycrystal needs the harder ones too.", "clean_boundary": {"method": "r²SCAN", "crystal": "fcc", "sigma": 9, "disorientation_deg": 38.94, "energy_J_m2": 0.585, "excess_volume_A": 0.42, "work_of_separation_J_m2": 1.55, "roomiest_hole_radius_A": 2.22, "roomiest_hole_radius_in_the_bulk_A": 2.0, "repeat_in_coincidence_cells": 1, "found_by": "A search of 1,382 trials on interatomic potentials, ranked by the learned PET-MAD, varied the grains' slide, the boundary's number of atoms and its repeat, at the crystal's composition. r²SCAN relaxed the lowest candidates, and this is the lowest of those that ended soundly, or the simplest that ties with it. Another form lies within 3% of its energy."}, "in_the_perfect_crystal": [{"defect": "Zn on a site", "searched": {"PET-MAD": {"starts": 5, "forms": 1}, "r²SCAN": {"forms": 1}}, "forms": [{"form": "A", "Zn": {"neighbours_A": {"Al": [2.81, 2.81, 2.81, 2.82, 2.82, 2.82, 2.82, 2.82, 2.82, 2.82, 2.82, 2.82]}, "next_atom_beyond_those_A": 3.99, "Voronoi_volume_A3": 15.8, "from_the_nearest_Al_site_A": 0.01}, "over_the_lowest_form_eV": {"r²SCAN": 0.0}}], "lowest_form_over_the_lowest_state_of_Zn_here_eV": {"r²SCAN": 0.0, "PBEsol": 0.0, "RPBE": 0.0}}, {"defect": "Zn in place of Al, with one Al vacancy", "searched": {"PET-MAD": {"starts": 20, "forms": 6, "paths": 18}, "r²SCAN": {"forms": 6, "paths": 2, "further_tops_looked_at": 4}}, "forms": [{"form": "A", "Zn": {"neighbours_A": {"Al": [2.75, 2.76, 2.76, 2.76, 2.81, 2.82, 2.84, 2.84, 2.84, 2.84, 2.86]}, "next_atom_beyond_those_A": 3.93, "Voronoi_volume_A3": 16.8, "from_the_nearest_Al_site_A": 0.06}, "emptiest_Al_site_before_it_was_emptied": {"neighbours_A": {"Al": [2.82, 2.82, 2.82, 2.82, 2.82, 2.82, 2.82, 2.82, 2.82, 2.82, 2.82, 2.82]}, "next_atom_beyond_those_A": 3.99, "Voronoi_volume_A3": 15.9}, "nearest_atom_to_that_site_now_A": 2.77, "Zn_to_that_A": 2.77, "over_the_lowest_form_eV": {"r²SCAN": 0.0}}, {"form": "B", "Zn": {"neighbours_A": {"Al": [2.82, 2.82, 2.82, 2.82, 2.82, 2.82, 2.82, 2.82, 2.82, 2.82, 2.83, 2.83]}, "next_atom_beyond_those_A": 3.99, "Voronoi_volume_A3": 15.9, "from_the_nearest_Al_site_A": 0.01}, "emptiest_Al_site_before_it_was_emptied": {"neighbours_A": {"Al": [2.82, 2.82, 2.82, 2.82, 2.82, 2.82, 2.82, 2.82, 2.82, 2.82, 2.82, 2.82]}, "next_atom_beyond_those_A": 3.99, "Voronoi_volume_A3": 15.9}, "nearest_atom_to_that_site_now_A": 2.78, "Zn_to_that_A": 7.47, "over_the_lowest_form_eV": {"r²SCAN": 0.05}}], "lowest_form_over_the_lowest_state_of_Zn_here_eV": {"r²SCAN": 0.69, "PBEsol": 0.73, "RPBE": 0.6}, "main_hops": [{"hop": 1, "between_forms": ["A", "A"], "atoms_that_move_A": [["Zn", 2.71]], "Zn_at_the_top": {"neighbours_A": {"Al": [2.53, 2.53, 2.53, 2.53]}, "next_atom_beyond_those_A": 3.07, "Voronoi_volume_A3": 19.5}, "top_over_its_two_ends_eV": {"r²SCAN": [0.46, 0.46]}, "top_over_the_lowest_form_eV": {"r²SCAN": 0.46}}, {"hop": 2, "between_forms": ["A", "A"], "atoms_that_move_A": [["Al", 2.71]], "Al_at_the_top": {"neighbours_A": {"Zn": [2.53], "Al": [2.58, 2.59, 2.62, 3.01, 3.01, 3.12, 3.12]}, "next_atom_beyond_those_A": 3.63, "Voronoi_volume_A3": 19.9}, "top_over_its_two_ends_eV": {"r²SCAN": [0.71, 0.71]}, "top_over_the_lowest_form_eV": {"r²SCAN": 0.71}}], "lowest_route_in_any_direction": {"hops_in_a_repeat": 4, "repeat_A": 2.83, "highest_hop": 2, "migration_barrier_eV": {"r²SCAN": 0.71, "PBEsol": 0.56, "RPBE": 0.57}}}, {"defect": "Zn as an interstitial, or on a site beside an interstitial Al atom", "not_calculated": "The learned potential put this defect's forms, and any routes that it found, over 1 eV above another's."}], "at_the_boundary": [{"defect": "Zn on a site", "searched": {"PET-MAD": {"starts": 22, "forms": 6}, "r²SCAN": {"forms": 4}}, "forms": [{"form": "A", "Zn": {"height_A": 0.63, "neighbours_A": {"Al": [2.63, 2.71, 2.71, 2.75, 2.76, 2.78, 2.79, 2.81, 2.82, 2.83]}, "next_atom_beyond_those_A": 3.9, "Voronoi_volume_A3": 16.3, "from_the_nearest_Al_site_A": 0.04}, "over_the_lowest_form_eV": {"r²SCAN": 0.0}}, {"form": "B", "Zn": {"height_A": 1.31, "neighbours_A": {"Al": [2.65, 2.73, 2.73, 2.74, 2.76, 2.77, 2.81, 2.81, 2.85, 2.85]}, "next_atom_beyond_those_A": 3.61, "Voronoi_volume_A3": 16.9, "from_the_nearest_Al_site_A": 0.08}, "over_the_lowest_form_eV": {"r²SCAN": 0.02}}], "lowest_form_over_the_lowest_state_of_Zn_here_eV": {"r²SCAN": 0.0, "PBEsol": 0.0, "RPBE": 0.0}}, {"defect": "Zn in place of Al, with one Al vacancy", "searched": {"PET-MAD": {"starts": 148, "forms": 133, "paths": 590}, "r²SCAN": {"forms": 21, "paths": 15, "further_tops_looked_at": 15}}, "forms": [{"form": "A", "Zn": {"height_A": 0.62, "neighbours_A": {"Al": [2.65, 2.65, 2.69, 2.73, 2.76, 2.77, 2.78, 2.8, 2.86]}, "next_atom_beyond_those_A": 3.91, "Voronoi_volume_A3": 17.7, "from_the_nearest_Al_site_A": 0.07}, "emptiest_Al_site_before_it_was_emptied": {"height_A": 1.24, "neighbours_A": {"Al": [2.68, 2.76, 2.76, 2.8, 2.82, 2.82, 2.82, 2.82, 2.87, 2.87]}, "next_atom_beyond_those_A": 3.53, "Voronoi_volume_A3": 17.5}, "nearest_atom_to_that_site_now_A": 2.55, "Zn_to_that_A": 2.7, "over_the_lowest_form_eV": {"r²SCAN": 0.0}}, {"form": "B", "Zn": {"height_A": 0.62, "neighbours_A": {"Al": [2.59, 2.64, 2.7, 2.71, 2.71, 2.71, 2.76, 2.78, 2.82]}, "next_atom_beyond_those_A": 3.43, "Voronoi_volume_A3": 16.3, "from_the_nearest_Al_site_A": 0.02}, "emptiest_Al_site_before_it_was_emptied": {"height_A": 0.6, "neighbours_A": {"Al": [2.68, 2.76, 2.76, 2.79, 2.79, 2.8, 2.82, 2.82, 2.82, 2.82]}, "next_atom_beyond_those_A": 3.89, "Voronoi_volume_A3": 16.9}, "nearest_atom_to_that_site_now_A": 1.79, "Zn_to_that_A": 2.83, "host_atoms_well_off_their_sites": 1, "over_the_lowest_form_eV": {"r²SCAN": 0.02}}, {"form": "C", "Zn": {"height_A": 0.6, "neighbours_A": {"Al": [2.61, 2.71, 2.73, 2.75, 2.75, 2.78, 2.79, 2.8, 2.8, 2.85]}, "next_atom_beyond_those_A": 3.9, "Voronoi_volume_A3": 16.3, "from_the_nearest_Al_site_A": 0.02}, "emptiest_Al_site_before_it_was_emptied": {"height_A": 1.24, "neighbours_A": {"Al": [2.68, 2.76, 2.76, 2.8, 2.82, 2.82, 2.82, 2.82, 2.87, 2.87]}, "next_atom_beyond_those_A": 3.53, "Voronoi_volume_A3": 17.5}, "nearest_atom_to_that_site_now_A": 2.55, "Zn_to_that_A": 3.88, "over_the_lowest_form_eV": {"r²SCAN": 0.02}}, {"form": "D", "Zn": {"height_A": 1.28, "neighbours_A": {"Al": [2.66, 2.72, 2.75, 2.76, 2.76, 2.77, 2.79, 2.81, 2.86, 2.87]}, "next_atom_beyond_those_A": 3.57, "Voronoi_volume_A3": 17.0, "from_the_nearest_Al_site_A": 0.06}, "emptiest_Al_site_before_it_was_emptied": {"height_A": 1.24, "neighbours_A": {"Al": [2.68, 2.76, 2.76, 2.8, 2.82, 2.82, 2.82, 2.82, 2.87, 2.87]}, "next_atom_beyond_those_A": 3.53, "Voronoi_volume_A3": 17.5}, "nearest_atom_to_that_site_now_A": 2.6, "Zn_to_that_A": 5.1, "over_the_lowest_form_eV": {"r²SCAN": 0.05}}, {"form": "E", "Zn": {"height_A": 1.28, "neighbours_A": {"Al": [2.69, 2.73, 2.74, 2.75, 2.78, 2.78, 2.82, 2.84, 2.84, 2.84]}, "next_atom_beyond_those_A": 3.57, "Voronoi_volume_A3": 17.1, "from_the_nearest_Al_site_A": 0.05}, "emptiest_Al_site_before_it_was_emptied": {"height_A": 1.24, "neighbours_A": {"Al": [2.68, 2.76, 2.76, 2.8, 2.82, 2.82, 2.82, 2.82, 2.87, 2.87]}, "next_atom_beyond_those_A": 3.53, "Voronoi_volume_A3": 17.5}, "nearest_atom_to_that_site_now_A": 2.57, "Zn_to_that_A": 5.12, "over_the_lowest_form_eV": {"r²SCAN": 0.07}}, {"form": "F", "Zn": {"height_A": 1.34, "neighbours_A": {"Al": [2.6, 2.65, 2.68, 2.7, 2.76, 2.77, 2.82, 2.87, 2.89, 3.06]}, "next_atom_beyond_those_A": 3.7, "Voronoi_volume_A3": 16.8, "from_the_nearest_Al_site_A": 0.14, "Bader_charge_e": -0.8}, "emptiest_Al_site_before_it_was_emptied": {"height_A": 0.6, "neighbours_A": {"Al": [2.68, 2.76, 2.76, 2.79, 2.79, 2.8, 2.82, 2.82, 2.82, 2.82]}, "next_atom_beyond_those_A": 3.89, "Voronoi_volume_A3": 16.9}, "nearest_atom_to_that_site_now_A": 1.69, "Zn_to_that_A": 3.87, "host_atoms_well_off_their_sites": 1, "over_the_lowest_form_eV": {"r²SCAN": 0.08}}, {"form": "G", "Zn": {"height_A": 1.27, "neighbours_A": {"Al": [2.66, 2.67, 2.7, 2.71, 2.76, 2.77, 2.82, 2.86, 2.86]}, "next_atom_beyond_those_A": 3.47, "Voronoi_volume_A3": 17.7, "from_the_nearest_Al_site_A": 0.07}, "emptiest_Al_site_before_it_was_emptied": {"height_A": 0.6, "neighbours_A": {"Al": [2.68, 2.76, 2.76, 2.79, 2.79, 2.8, 2.82, 2.82, 2.82, 2.82]}, "next_atom_beyond_those_A": 3.89, "Voronoi_volume_A3": 16.9}, "nearest_atom_to_that_site_now_A": 1.7, "Zn_to_that_A": 2.72, "host_atoms_well_off_their_sites": 1, "over_the_lowest_form_eV": {"r²SCAN": 0.08}}, {"form": "H", "Zn": {"height_A": 1.21, "neighbours_A": {"Al": [2.76, 2.77, 2.77, 2.78, 2.79, 2.79, 2.79, 2.86, 2.86]}, "next_atom_beyond_those_A": 3.58, "Voronoi_volume_A3": 19.7, "from_the_nearest_Al_site_A": 0.11}, "emptiest_Al_site_before_it_was_emptied": {"height_A": 0.6, "neighbours_A": {"Al": [2.68, 2.76, 2.76, 2.79, 2.79, 2.8, 2.82, 2.82, 2.82, 2.82]}, "next_atom_beyond_those_A": 3.89, "Voronoi_volume_A3": 16.9}, "nearest_atom_to_that_site_now_A": 2.59, "Zn_to_that_A": 2.59, "over_the_lowest_form_eV": {"r²SCAN": 0.17}}], "lowest_form_over_the_lowest_state_of_Zn_here_eV": {"r²SCAN": 0.48, "PBEsol": 0.42, "RPBE": 0.4}, "main_hops": [{"hop": 1, "between_forms": ["A", "A"], "atoms_that_move_A": [["Al", 2.79]], "Al_at_the_top": {"height_A": 0.54, "neighbours_A": {"Zn": [2.51], "Al": [2.61, 2.86, 2.88, 2.9, 3.01, 3.03, 3.05]}, "next_atom_beyond_those_A": 3.35, "Voronoi_volume_A3": 20.7}, "top_over_its_two_ends_eV": {"r²SCAN": [0.3, 0.3]}, "top_over_the_lowest_form_eV": {"r²SCAN": 0.3}}, {"hop": 2, "between_forms": ["A", "G"], "atoms_that_move_A": [["Zn", 2.66], ["Al", 1.07]], "Zn_at_the_top": {"height_A": 0.37, "neighbours_A": {"Al": [2.49, 2.58, 2.62, 2.77, 2.82, 2.88]}, "next_atom_beyond_those_A": 3.24, "Voronoi_volume_A3": 19.3}, "top_over_its_two_ends_eV": {"r²SCAN": [0.32, 0.24]}, "top_over_the_lowest_form_eV": {"r²SCAN": 0.32}}, {"hop": 3, "between_forms": ["B", "A"], "atoms_that_move_A": [["Al", 2.45], ["Al", 1.04]], "Al_at_the_top": {"height_A": 0.49, "neighbours_A": {"Al": [2.6, 2.65, 2.76, 2.96, 2.98, 3.13, 3.15], "Zn": [2.62]}, "next_atom_beyond_those_A": 3.35, "Voronoi_volume_A3": 19.7}, "top_over_its_two_ends_eV": {"r²SCAN": [0.34, 0.36]}, "top_over_the_lowest_form_eV": {"r²SCAN": 0.36}}, {"hop": 4, "between_forms": ["B", "B"], "atoms_that_move_A": [["Zn", 2.83], ["Al", 1.02], ["Al", 1.02]], "Zn_at_the_top": {"height_A": 0.61, "neighbours_A": {"Al": [2.47, 2.53, 2.54, 2.68, 2.69, 2.99, 3.0]}, "next_atom_beyond_those_A": 3.61, "Voronoi_volume_A3": 18.9}, "top_over_its_two_ends_eV": {"r²SCAN": [0.37, 0.37]}, "top_over_the_lowest_form_eV": {"r²SCAN": 0.39}}, {"hop": 5, "between_forms": ["F", "E"], "atoms_that_move_A": [["Al", 2.49], ["Al", 1.15]], "Al_at_the_top": {"height_A": 0.39, "neighbours_A": {"Al": [2.59, 2.65, 2.7, 2.8, 2.89, 2.9, 3.18, 3.25]}, "next_atom_beyond_those_A": 3.29, "Voronoi_volume_A3": 19.9}, "top_over_its_two_ends_eV": {"r²SCAN": [0.33, 0.35]}, "top_over_the_lowest_form_eV": {"r²SCAN": 0.41}}, {"hop": 6, "between_forms": ["one that isn't listed", "C"], "atoms_that_move_A": [["Al", 2.8]], "Al_at_the_top": {"height_A": 0.57, "neighbours_A": {"Al": [2.58, 2.61, 2.81, 2.85, 3.05, 3.12, 3.15], "Zn": [2.85]}, "next_atom_beyond_those_A": 3.44, "Voronoi_volume_A3": 21.0}, "top_over_the_lowest_form_eV": {"r²SCAN": 0.46}}, {"hop": 7, "between_forms": ["E", "H"], "atoms_that_move_A": [["Al", 2.62]], "Al_at_the_top": {"height_A": 0.32, "neighbours_A": {"Al": [2.59, 2.66, 2.71, 2.81, 2.83]}, "next_atom_beyond_those_A": 3.13, "Voronoi_volume_A3": 20.7}, "top_over_its_two_ends_eV": {"r²SCAN": [0.44, 0.33]}, "top_over_the_lowest_form_eV": {"r²SCAN": 0.5}}], "lowest_route_along_[1-10]": {"hops_in_a_repeat": 4, "repeat_A": {"[1-10]": 2.82, "[11-4]": 0.0}, "highest_hop": 4, "migration_barrier_eV": {"r²SCAN": 0.39, "PBEsol": 0.41, "RPBE": 0.32}}, "lowest_route_along_[11-4]": {"hops_in_a_repeat": 22, "repeat_A": {"[1-10]": 2.83, "[11-4]": 8.47}, "highest_hop": 7, "migration_barrier_eV": {"r²SCAN": 0.5, "PBEsol": 0.55, "RPBE": 0.41}}}, {"defect": "Zn as an interstitial, or on a site beside an interstitial Al atom", "searched": {"PET-MAD": {"starts": 136, "forms": 29, "paths": 426}, "r²SCAN": {"forms": 5, "paths": 5, "further_tops_looked_at": 12}}, "forms": [{"form": "A", "Zn": {"height_A": 0.51, "neighbours_A": {"Al": [2.42, 2.47, 2.48, 2.53, 2.6, 2.6, 2.6, 2.61]}, "next_atom_beyond_those_A": 3.53, "Voronoi_volume_A3": 14.1, "from_the_nearest_Al_site_A": 2.12}, "over_the_lowest_form_eV": {"r²SCAN": 0.0}}, {"form": "B", "Zn": {"height_A": 2.05, "neighbours_A": {"Al": [2.52, 2.59, 2.71, 2.72, 2.73, 2.78, 2.79, 2.82, 2.86, 3.0, 3.22, 3.29]}, "next_atom_beyond_those_A": 3.8, "Voronoi_volume_A3": 15.6, "from_the_nearest_Al_site_A": 0.37}, "Al_atom_farthest_off_a_site": {"height_A": 0.58, "neighbours_A": {"Al": [2.49, 2.5, 2.6, 2.63, 2.69, 2.69, 2.84, 3.11, 3.16], "Zn": [2.52]}, "next_atom_beyond_those_A": 3.73, "Voronoi_volume_A3": 14.9, "from_the_nearest_Al_site_A": 2.1}, "Zn_to_that_A": 2.52, "host_atoms_well_off_their_sites": 1, "over_the_lowest_form_eV": {"r²SCAN": 0.56}}, {"form": "C", "Zn": {"height_A": 1.93, "neighbours_A": {"Al": [2.73, 2.74, 2.79, 2.83, 2.84, 2.87, 2.87, 2.88, 2.88, 2.88, 2.89]}, "next_atom_beyond_those_A": 3.61, "Voronoi_volume_A3": 17.2, "from_the_nearest_Al_site_A": 0.14}, "Al_atom_farthest_off_a_site": {"height_A": 0.51, "neighbours_A": {"Al": [2.48, 2.52, 2.54, 2.58, 2.63, 2.64, 2.66, 2.66]}, "next_atom_beyond_those_A": 3.45, "Voronoi_volume_A3": 14.9, "from_the_nearest_Al_site_A": 2.12}, "Zn_to_that_A": 3.61, "host_atoms_well_off_their_sites": 1, "over_the_lowest_form_eV": {"r²SCAN": 0.62}}], "lowest_form_over_the_lowest_state_of_Zn_here_eV": {"r²SCAN": 0.32, "PBEsol": 0.25, "RPBE": 0.32}, "main_hops": [{"hop": 1, "between_forms": ["A", "A"], "atoms_that_move_A": [["Zn", 2.85]], "Zn_at_the_top": {"height_A": 0.67, "neighbours_A": {"Al": [2.35, 2.36, 2.46, 2.56, 2.56, 2.68, 2.69]}, "next_atom_beyond_those_A": 3.39, "Voronoi_volume_A3": 15.0}, "top_over_its_two_ends_eV": {"r²SCAN": [0.47, 0.47]}, "top_over_the_lowest_form_eV": {"r²SCAN": 0.47}}, {"hop": 2, "between_forms": ["A", "C"], "atoms_that_move_A": [["Al", 2.78], ["Zn", 2.55], ["Al", 2.25]], "Zn_at_the_top": {"height_A": 1.16, "neighbours_A": {"Al": [2.58, 2.59, 2.64, 2.67, 2.7, 2.76, 2.84, 2.92, 3.11]}, "next_atom_beyond_those_A": 3.4, "Voronoi_volume_A3": 17.1}, "top_over_its_two_ends_eV": {"r²SCAN": [0.94, 0.33]}, "top_over_the_lowest_form_eV": {"r²SCAN": 0.94}}, {"hop": 3, "between_forms": ["C", "B"], "atoms_that_move_A": [["Al", 2.44], ["Al", 2.2]], "Al_at_the_top": {"height_A": 0.57, "neighbours_A": {"Al": [2.46, 2.5, 2.69, 2.74, 2.75, 2.76, 2.85, 3.07]}, "next_atom_beyond_those_A": 3.32, "Voronoi_volume_A3": 17.1}, "top_over_its_two_ends_eV": {"r²SCAN": [0.39, 0.45]}, "top_over_the_lowest_form_eV": {"r²SCAN": 1.01}}], "lowest_route_along_[1-10]": {"hops_in_a_repeat": 1, "repeat_A": {"[1-10]": 2.82, "[11-4]": 0.0}, "highest_hop": 1, "migration_barrier_eV": {"r²SCAN": 0.47, "PBEsol": 0.39, "RPBE": 0.35}}, "lowest_route_along_[11-4]": {"hops_in_a_repeat": 10, "repeat_A": {"[1-10]": 2.82, "[11-4]": 8.47}, "highest_hop": 3, "migration_barrier_eV": {"r²SCAN": 1.01, "PBEsol": 0.82, "RPBE": 0.68}}}], "result": {"in the perfect crystal": {"carried_in_r²SCAN_by": "Zn in place of Al, with one Al vacancy", "activation_energy_eV": {"r²SCAN": 1.41, "PBEsol": 1.29, "RPBE": 1.17}}, "along [1-10]": {"carried_in_r²SCAN_by": "Zn as an interstitial, or on a site beside an interstitial Al atom", "activation_energy_eV": {"r²SCAN": 0.79, "PBEsol": 0.64, "RPBE": 0.67}}, "along [11-4]": {"carried_in_r²SCAN_by": "Zn in place of Al, with one Al vacancy", "activation_energy_eV": {"r²SCAN": 0.98, "PBEsol": 0.96, "RPBE": 0.81}}, "segregation_energy_eV_negative_if_bound": {"r²SCAN": -0.15, "PBEsol": -0.14, "RPBE": -0.12}, "easiest_top_over_the_lowest_state_in_the_perfect_crystal_eV": {"r²SCAN": 0.64, "PBEsol": 0.5, "RPBE": 0.55}, "easiest_direction_less_the_perfect_crystal_eV": {"r²SCAN": -0.61, "PBEsol": -0.65, "RPBE": -0.5}, "agreement": "The methods agree on the sign. In r²SCAN, PBEsol and RPBE the activation energy is lower along the boundary. They span 0.15 eV, or 23% of the largest.", "with_the_segregation_energy_counted": {"about": "That difference plus the segregation energy is the change in the activation energy of the flux of Zn, while it's dilute and in equilibrium with the perfect crystal. A strongly bound one soon fills its sites, and then gains less.", "easiest_direction_less_the_perfect_crystal_eV": {"r²SCAN": -0.76, "PBEsol": -0.79, "RPBE": -0.62}, "agreement": "The methods agree on the sign. In r²SCAN, PBEsol and RPBE that flux has a lower activation energy along the boundary. They span 0.17 eV, or 22% of the largest."}, "log10_rates": {"about": "The common logarithm of (kT/h) exp(−E/kT), per second, with that activation energy as E. The prefactor is assumed, and entropies and correlation are left out, so it may be off by a few powers of ten.", "at_100_C": {"easiest direction": {"r²SCAN": 2.2, "PBEsol": 4.2, "RPBE": 3.8, "spread": 2.0}, "perfect crystal": {"r²SCAN": -6.2, "PBEsol": -4.5, "RPBE": -2.9, "spread": 3.3}}, "at_400_C": {"easiest direction": {"r²SCAN": 7.2, "PBEsol": 8.4, "RPBE": 8.1, "spread": 1.2}, "perfect crystal": {"r²SCAN": 2.6, "PBEsol": 3.5, "RPBE": 4.4, "spread": 1.8}}}}, "structures": {"of": "Zn as an interstitial, or on a site beside an interstitial Al atom, at the boundary, relaxed in r²SCAN", "cell_A": [[5.6493, 8.4739, 0.0], [-5.6493, 8.4739, 0.0], [0.0, 0.0, 27.4656]], "boundary_at_z_A": 13.73, "symbols": "Al Al Al Al Al Al Al Al Al Al Al Al Al Al Al Al Al Al Al Al Al Al Al Al Al Al Al Al Al Al Al Al Al Al Al Al Al Al Al Al Al Al Al Al Al Al Al Al Al Al Al Al Al Al Al Al Al Al Al Al Al Al Al Al Al Al Al Al Al Al Al Al Al Al Al Al Al Al Al Al Al Al Al Al Al Al Al Al Al Al Al Al Al Al Al Al Al Al Al Al Al Al Al Al Al Al Al Al Al Al Al Al Al Al Al Al Al Al Al Al Al Al Al Al Al Al Al Al Al Al Al Al Al Al Al Al Al Al Al Al Al Al Al Al Al Al Al Al Al Al Al Al Al Al Al Al Al Al Al Al Zn", "lowest_form_A": [[-1.41, 13.68, 0.6], [-2.82, 15.96, 1.24], [-1.41, 9.91, 1.79], [-2.82, 14.15, 25.67], [-1.41, 11.72, 26.23], [-2.82, 9.44, 26.87], [1.41, 5.2, 0.6], [0.0, 7.48, 1.24], [1.41, 1.44, 1.79], [0.0, 5.68, 25.67], [1.41, 3.25, 26.23], [0.0, 0.96, 26.87], [1.41, 13.68, 0.6], [0.0, 15.96, 1.24], [1.41, 9.91, 1.79], [0.0, 14.15, 25.67], [1.41, 11.72, 26.23], [0.0, 9.44, 26.87], [4.24, 13.68, 0.6], [2.82, 15.96, 1.24], [4.24, 9.91, 1.79], [2.82, 14.15, 25.67], [4.24, 11.72, 26.23], [2.82, 9.44, 26.87], [-2.82, 12.22, 2.5], [-1.41, 14.58, 3.23], [-2.82, 8.49, 3.83], [-1.41, 10.82, 4.51], [-2.82, 13.17, 5.17], [-1.41, 15.55, 5.84], [-2.83, 9.43, 6.5], [-1.41, 11.78, 7.18], [-2.82, 14.13, 7.82], [-1.41, 16.52, 8.48], [-2.83, 10.38, 9.16], [-1.42, 12.71, 9.86], [-2.8, 15.12, 10.41], [-1.43, 8.98, 11.15], [-2.82, 11.27, 11.9], [-1.4, 13.71, 12.48], [-2.82, 16.0, 13.09], [-1.42, 11.74, 14.33], [-2.82, 9.44, 14.99], [-1.41, 15.48, 15.51], [-2.83, 13.18, 16.27], [-1.41, 10.83, 16.99], [-2.81, 16.93, 17.61], [-1.41, 14.58, 18.27], [-2.83, 12.24, 18.96], [-1.42, 9.87, 19.62], [-2.82, 15.99, 20.29], [-1.41, 13.64, 20.95], [-2.82, 11.3, 21.61], [-1.41, 8.92, 22.28], [-2.82, 15.06, 22.96], [-1.41, 12.72, 23.63], [-2.82, 10.34, 24.23], [-1.41, 16.45, 24.97], [0.0, 3.75, 2.5], [1.41, 6.11, 3.23], [0.0, 0.02, 3.83], [1.41, 2.35, 4.5], [0.0, 4.7, 5.17], [1.41, 7.08, 5.84], [-0.0, 0.95, 6.49], [1.41, 3.3, 7.15], [-0.0, 5.66, 7.82], [1.41, 8.04, 8.48], [-0.0, 1.9, 9.16], [1.41, 4.22, 9.79], [-0.0, 6.63, 10.41], [1.4, 0.5, 11.18], [-0.0, 2.8, 11.87], [1.51, 5.21, 12.28], [-0.01, 7.64, 13.04], [1.44, 3.24, 14.3], [-0.0, 0.99, 14.98], [1.45, 7.09, 15.61], [-0.0, 4.62, 16.52], [1.42, 2.34, 17.0], [-0.0, 8.45, 17.6], [1.42, 6.12, 18.31], [-0.0, 3.73, 19.05], [1.41, 1.38, 19.63], [-0.0, 7.52, 20.28], [1.42, 5.18, 20.97], [0.0, 2.81, 21.64], [1.41, 0.45, 22.28], [-0.0, 6.58, 22.95], [1.42, 4.25, 23.64], [0.0, 1.86, 24.24], [1.41, 7.98, 24.97], [-0.0, 12.22, 2.5], [1.41, 14.58, 3.23], [-0.0, 8.49, 3.83], [1.41, 10.82, 4.51], [0.0, 13.17, 5.18], [1.41, 15.55, 5.84], [-0.0, 9.43, 6.5], [1.41, 11.78, 7.18], [-0.0, 14.13, 7.84], [1.4, 16.51, 8.48], [-0.0, 10.39, 9.17], [1.41, 12.71, 9.86], [-0.0, 15.09, 10.45], [1.42, 8.98, 11.15], [-0.0, 11.28, 11.93], [1.4, 13.72, 12.48], [-0.01, 16.0, 13.11], [1.42, 11.74, 14.33], [-0.0, 9.47, 14.99], [1.41, 15.49, 15.51], [-0.0, 13.18, 16.25], [1.4, 10.83, 17.0], [-0.0, 16.91, 17.57], [1.4, 14.58, 18.27], [-0.0, 12.24, 18.95], [1.41, 9.87, 19.62], [-0.0, 15.99, 20.27], [1.41, 13.64, 20.95], [-0.0, 11.3, 21.62], [1.41, 8.92, 22.28], [-0.0, 15.06, 22.95], [1.41, 12.72, 23.63], [0.0, 10.34, 24.23], [1.41, 16.45, 24.97], [2.82, 12.22, 2.5], [4.24, 14.58, 3.23], [2.82, 8.49, 3.83], [4.24, 10.82, 4.5], [2.82, 13.17, 5.17], [4.24, 15.55, 5.84], [2.82, 9.43, 6.5], [4.24, 11.77, 7.15], [2.82, 14.13, 7.82], [4.23, 16.51, 8.48], [2.82, 10.38, 9.16], [4.24, 12.7, 9.79], [2.8, 15.12, 10.41], [4.24, 8.97, 11.18], [2.82, 11.28, 11.9], [4.14, 13.69, 12.29], [2.81, 16.01, 13.09], [4.21, 11.72, 14.3], [2.82, 9.44, 14.99], [4.2, 15.56, 15.6], [2.82, 13.18, 16.27], [4.22, 10.81, 17.0], [2.81, 16.93, 17.61], [4.22, 14.6, 18.31], [2.82, 12.24, 18.96], [4.23, 9.86, 19.63], [2.82, 16.0, 20.29], [4.23, 13.65, 20.97], [2.82, 11.3, 21.62], [4.24, 8.92, 22.28], [2.82, 15.06, 22.96], [4.24, 12.72, 23.64], [2.82, 10.34, 24.23], [4.24, 16.46, 24.97], [0.01, 5.41, 14.24]], "top_of_the_easiest_route_A": [[-1.41, 13.68, 0.6], [-2.82, 15.96, 1.24], [-1.41, 9.91, 1.79], [-2.82, 14.15, 25.67], [-1.41, 11.72, 26.23], [-2.82, 9.44, 26.87], [1.41, 5.2, 0.6], [0.0, 7.48, 1.24], [1.41, 1.44, 1.79], [0.0, 5.68, 25.67], [1.41, 3.25, 26.23], [0.0, 0.96, 26.87], [1.41, 13.68, 0.6], [0.0, 15.96, 1.24], [1.41, 9.91, 1.79], [0.0, 14.15, 25.67], [1.41, 11.72, 26.23], [0.0, 9.44, 26.87], [4.24, 13.68, 0.6], [2.82, 15.96, 1.24], [4.24, 9.91, 1.79], [2.82, 14.15, 25.67], [4.24, 11.72, 26.23], [2.82, 9.44, 26.87], [-2.82, 12.21, 2.5], [-1.41, 14.57, 3.23], [-2.82, 8.48, 3.83], [-1.41, 10.8, 4.5], [-2.82, 13.14, 5.18], [-1.41, 15.52, 5.84], [-2.83, 9.4, 6.5], [-1.41, 11.74, 7.17], [-2.82, 14.09, 7.83], [-1.42, 16.46, 8.49], [-2.83, 10.34, 9.18], [-1.42, 12.66, 9.86], [-2.82, 15.04, 10.45], [-1.42, 8.92, 11.21], [-2.82, 11.23, 11.92], [-1.42, 13.68, 12.46], [-2.85, 15.94, 13.13], [-1.41, 11.78, 14.32], [-2.85, 9.51, 14.91], [-1.41, 15.5, 15.52], [-2.83, 13.21, 16.24], [-1.42, 10.84, 16.97], [-2.81, 16.94, 17.6], [-1.41, 14.61, 18.27], [-2.83, 12.27, 18.94], [-1.41, 9.92, 19.64], [-2.82, 16.02, 20.28], [-1.41, 13.67, 20.95], [-2.82, 11.32, 21.62], [-1.41, 8.94, 22.28], [-2.82, 15.07, 22.95], [-1.41, 12.74, 23.63], [-2.82, 10.36, 24.23], [-1.41, 16.46, 24.97], [0.0, 3.74, 2.49], [1.41, 6.1, 3.23], [0.0, 0.0, 3.83], [1.41, 2.33, 4.5], [0.0, 4.67, 5.17], [1.41, 7.05, 5.83], [0.0, 0.92, 6.49], [1.41, 3.26, 7.17], [0.01, 5.62, 7.8], [1.41, 7.99, 8.48], [0.0, 1.84, 9.15], [1.41, 4.19, 9.83], [0.01, 6.59, 10.41], [1.41, 0.44, 11.19], [0.02, 2.73, 11.84], [1.4, 5.19, 12.43], [-0.02, 7.46, 13.12], [1.39, 3.28, 14.31], [0.01, 0.96, 14.99], [1.4, 7.06, 15.56], [0.02, 4.71, 16.35], [1.4, 2.38, 16.98], [0.06, 8.54, 17.69], [1.41, 6.14, 18.29], [-0.0, 3.79, 18.98], [1.4, 1.44, 19.65], [0.01, 7.55, 20.3], [1.42, 5.2, 20.96], [-0.0, 2.85, 21.62], [1.41, 0.47, 22.29], [0.0, 6.6, 22.96], [1.41, 4.26, 23.63], [0.0, 1.88, 24.23], [1.41, 7.99, 24.97], [-0.0, 12.21, 2.5], [1.41, 14.57, 3.23], [0.0, 8.48, 3.83], [1.41, 10.8, 4.5], [0.0, 13.14, 5.18], [1.41, 15.52, 5.83], [-0.0, 9.4, 6.5], [1.41, 11.74, 7.17], [-0.01, 14.09, 7.83], [1.4, 16.47, 8.48], [-0.01, 10.34, 9.18], [1.41, 12.66, 9.83], [-0.01, 15.04, 10.45], [1.4, 8.92, 11.19], [-0.01, 11.23, 11.92], [1.41, 13.66, 12.43], [0.01, 15.94, 13.13], [1.43, 11.76, 14.31], [0.02, 9.51, 14.92], [1.42, 15.54, 15.56], [0.01, 13.21, 16.24], [1.42, 10.85, 16.99], [-0.02, 16.94, 17.59], [1.41, 14.62, 18.29], [-0.0, 12.27, 18.94], [1.42, 9.92, 19.65], [-0.0, 16.02, 20.28], [1.41, 13.67, 20.96], [-0.0, 11.32, 21.62], [1.42, 8.94, 22.29], [-0.0, 15.07, 22.95], [1.41, 12.73, 23.63], [0.0, 10.36, 24.23], [1.41, 16.46, 24.97], [2.82, 12.21, 2.49], [4.24, 14.57, 3.23], [2.82, 8.48, 3.83], [4.24, 10.8, 4.49], [2.82, 13.15, 5.17], [4.24, 15.53, 5.84], [2.82, 9.39, 6.49], [4.24, 11.72, 7.12], [2.81, 14.1, 7.8], [4.23, 16.47, 8.49], [2.82, 10.31, 9.15], [4.23, 12.62, 9.68], [2.8, 15.07, 10.41], [4.23, 8.91, 11.19], [2.79, 11.21, 11.84], [4.23, 13.54, 12.09], [2.83, 15.93, 13.12], [4.23, 11.58, 14.2], [2.81, 9.43, 14.99], [4.24, 15.89, 15.83], [2.8, 13.18, 16.34], [4.23, 10.84, 16.98], [2.76, 17.01, 17.68], [4.24, 14.63, 18.33], [2.82, 12.26, 18.98], [4.24, 9.9, 19.62], [2.82, 16.03, 20.3], [4.24, 13.67, 20.97], [2.83, 11.32, 21.63], [4.24, 8.94, 22.28], [2.82, 15.07, 22.96], [4.24, 12.74, 23.64], [2.83, 10.35, 24.23], [4.24, 16.46, 24.97], [-1.41, 5.56, 14.4]]}, "run_times": ["search for forms and paths on the learned potential PET-MAD, 18 runs (107 to 161 atoms): 2 to 1,056 s each on 8 vCPUs (AMD EPYC, Intel Xeon).", "search for forms and paths on the learned potential PET-MAD, 2 runs (159 to 161 atoms): 2,929 to 4,680 s each on 16 vCPUs (AMD EPYC).", "r²SCAN relaxations of forms, paths and saddles in the DFT code, 43 runs (107 to 161 atoms): 57 to 472 s each on 8 vCPUs (AMD EPYC).", "r²SCAN single point, with a search for lower electronic states, in the DFT code, 17 runs (159 to 161 atoms): 15 to 32 s each on one H200.", "PBEsol stresses of the perfect crystal, for its lattice, in the DFT code (1 atoms): 4 s on 16 vCPUs (AMD EPYC).", "PBEsol single point, with a search for lower electronic states, in the DFT code, 10 runs (159 to 161 atoms): 11 to 20 s each on one H200.", "RPBE stresses of the perfect crystal, for its lattice, in the DFT code (1 atoms): 4 s on 16 vCPUs (AMD EPYC).", "RPBE single point, with a search for lower electronic states, in the DFT code, 9 runs (159 to 161 atoms): 12 to 22 s each on one H200.", "r²SCAN single point, with a search for lower electronic states, in the DFT code, 6 runs (159 to 161 atoms): 17 to 20 s each on one H100.", "RPBE single point, with a search for lower electronic states, in the DFT code, 2 runs (159 to 161 atoms): 15 to 18 s each on one H100.", "PBEsol single point, with a search for lower electronic states, in the DFT code (161 atoms): 18 s on one H100.", "r²SCAN single point, with a search for lower electronic states, in the DFT code (160 atoms): 141 s on 16 vCPUs (AMD EPYC).", "PBEsol single point, with a search for lower electronic states, in the DFT code (160 atoms): 86 s on 16 vCPUs (AMD EPYC).", "RPBE single point, with a search for lower electronic states, in the DFT code (160 atoms): 78 s on 16 vCPUs (AMD EPYC).", "r²SCAN single point, with a search for lower electronic states, in the DFT code, 6 runs (107 to 108 atoms): 83 to 119 s each on 8 vCPUs (AMD EPYC).", "PBEsol single point, with a search for lower electronic states, in the DFT code, 5 runs (107 to 108 atoms): 39 to 53 s each on 8 vCPUs (AMD EPYC).", "RPBE single point, with a search for lower electronic states, in the DFT code, 5 runs (107 to 108 atoms): 44 to 50 s each on 8 vCPUs (AMD EPYC)."]}